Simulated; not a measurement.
{"formula": "ZrAtBr2", "space_group": "Ama2", "property": "plasma frequency and Fermi velocity", "method": {"name": "r²SCAN+rVV10", "program": "The DFT code and BoltzTraP2 26.3.1", "known_error": "In our tests on 28 metals, its plasma frequencies missed the measured ones by 13% in the median and were mostly too high, most of all in the magnets Fe and FeSn, at 1.7 and 2.6 times the measured."}, "notes": ["BoltzTraP2 interpolated the bands from 2178 irreducible k-points. The sums over the Fermi surface are at 300 K, without spin–orbit coupling. The plasma frequency is Drude's, unscreened. All electrons are taken to have one mean free path λ, which isn't calculated. Correlations that make electrons heavier are left out.", "These are the figures of the magnetic order that is given, and can change much with that order.", "The remaining notes are on the crystal's structure and ground state.", "Nearly all the compounds of At from which the hull is built are copies of like elements' compounds, so a missing competing phase is likelier than usual.", "Spin–orbit coupling, left out unless a result names it, is strong in At. In our r²SCAN tests it raised four astatides' formation energies by 0.2 eV per At atom, lowered KAtF₄'s by as much, and narrowed the astatides' gaps by up to 0.9 eV.", "Without a U, r²SCAN+rVV10 can turn an insulating oxide or halide with moments into a metal.", "r²SCAN+rVV10 can give a metal moments that are too large, or that the real one lacks, and can choose the wrong order."], "caution": "Some of these results are doubtful; see the notes after them.", "values": {"plasma_frequency_eV": 0.6, "rms_fermi_velocity_1e5_m_per_s": 2.47, "resistivity_times_mean_free_path_1e-16_ohm_m2": 437, "lowest_plasma_frequency_eV": 0.21, "highest_plasma_frequency_eV": 0.99, "resistivity_times_mean_free_path_along_best_axis_1e-16_ohm_m2": 198, "resistivity_times_mean_free_path_along_worst_axis_1e-16_ohm_m2": null}, "structure": {"cell": {"a": 6.319, "b": 6.817, "c": 12.787}, "sites": [["Zr", "4a", 0, 0, 0], ["At", "4b", 0.25, 0.1969, 0.1679], ["Br", "4b", 0.25, 0.1626, 0.8499], ["Br", "4b", 0.25, 0.1805, 0.4863]], "relaxed_in": "r²SCAN+rVV10", "starting_structure": "a guess, made by putting other elements into another crystal's structure, with its cell estimated from like compounds, by learned potentials and a fit to DFT's volumes"}, "ground_state": {"method": "r²SCAN+rVV10", "program": "dft", "energy_above_hull_meV_per_atom": 9, "magnetic_order": "antiferromagnetic", "kind_of_order_is_decided_in_this_method": false}, "notes_on_the_results": {"notes": ["The plasma frequency is 0.99 eV along a, 0.26 along c and 0.21 along b, with a root mean square of 0.60. On their own k-mesh, these sums have 0.078 states per eV and atom at the Fermi level.", "The resistivity times λ is 198 × 10⁻¹⁶ Ω m² along a, 947 along c and 1300 along b, with a harmonic mean of 437. A product of over 999 isn't given as a value, since it is only rough, and the k-mesh's noise can make it far too low.", "In this method it has few carriers, whose number rests on a slight overlap of the bands, so these figures are only rough.", "The remaining notes are on the crystal's structure and ground state.", "The magnetic order is undecided, since the lowest states are too close to rank with confidence.", "Spin–orbit coupling takes the ground state's density of states at the Fermi level from 0.11 to 0.14 per eV per atom."]}, "run_times": {"this_property": ["r²SCAN+rVV10 single point with band energies, 14 runs (16 atoms, 168 k-points, spin-polarised): from 3.6 min (bands at 48 k-points) to 21 min (bands at 436 k-points) on 16 vCPUs (Intel Xeon), summing to 3.1 h.", "BoltzTraP2, band interpolation and Boltzmann transport, 5 runs (16 atoms, 16 bands): from 4 s (303 irreducible k-points) to 28 s (2,178 irreducible k-points) on 4 vCPUs, summing to 51 s.", "Together these used 50 vCPU-hours."]}}